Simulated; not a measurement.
{"title": "Diffusion of Si through Ta₂C, as an interstitial", "series": ["Guests in Ta₂C, between the sites", "Si in conducting carbides, between the sites"], "method": "Plane-wave PAW DFT in our DFT code, in a neutral periodic cell of the ideal crystal, of fixed size, at 0 K, with no zero-point energy or spin–orbit coupling. The learned potentials PET-MAD-S 1.6 and PET-OMat-S 1.0 proposed starting structures, and give none of the values. r²SCAN relaxed them with quicker settings: a 2×2×2 k-mesh, a smearing of 0.2 eV, coarser grids, larger cores for a host's late metals, and plane waves that fade out around 390 eV. r²SCAN's energies are single points at those structures, on a 6×6×6 mesh (interpolated from a coarser one) with that cutoff at 390 eV and a search for lower electronic and magnetic states, and are extrapolated from a smearing of 0.1 eV to none. PBEsol, RPBE and optB86b-vdW gave single points on the coarse mesh, with spin only where r²SCAN has moments and with those structures stretched to each one's own lattice, and take r²SCAN's correction for the mesh. HSE06 did likewise at r²SCAN's lattice, for r²SCAN's lowest form and highest saddle alone, though a hybrid on so coarse a mesh is unreliable in a conductor. Tantalum has 13 valence electrons.", "search": "As the barrier was high, each potential led a search of its own. In the one that is kept, the potential found 17 forms and tried 94 paths between them. Over both, r²SCAN made 42 relaxations, screened the saddles that could matter by single points, and made 20 climbing-image elastic bands, from bent starts. No saddle's vibrations were calculated. The search lets the guest push out a host atom that stays near, but adds no other defect to the ideal crystal. This is diffusion through the perfect lattice, while in a real film grain boundaries are often much faster.", "definitions": "The migration barrier is the highest saddle of the lowest path found on which the guest can travel without end, over the defect's lowest form. The highest saddle over the guest's own element is the solution energy plus the barrier. The guest comes from diamond-cubic Si. The host's formation energy takes its carbon from diamond. A relaxation volume is by how much the defect would swell the crystal at a fixed shape (which the bulk modulus also assumes), and directions are on the conventional cell's three axes.", "known_errors": "Interstitials' barriers in compounds haven't been checked against measurements. In tests, a final mesh 1.6 times as dense moved 9 barriers by 0.01 eV on average (0.4% of their size, and 0.03 eV at most), and 21 vacancies' formation energies by 0.03 eV on average (1.4% of their size, and 0.13 eV at most). Cells of twice the size moved 14 barriers by 0.09 eV on average (3.0% of their size, and 0.39 eV at most), and 12 vacancies' formation energies by 0.07 eV on average (2.3% of their size, and 0.29 eV at most). VASP in our DFT code's place moved 7 barriers by 0.01 eV on average (0.3% of their size, and 0.02 eV at most), and 4 vacancies' formation energies by 0.01 eV on average (0.3% of their size, and 0.02 eV at most). The search can miss a lower path or form. Of 53 routes that a test searched again, twice as hard and with other potentials, 4 ended with a saddle or a resting form over 0.1 eV lower, and 2 with one that much higher, by up to 23% of the barrier. ", "host": {"name": "Ta₂C", "structure": "anti-CdI₂ type", "space_group": "P-3m1 (164)", "r²SCAN lattice constants, Å": [3.11, 3.11, 4.942], "r²SCAN bulk modulus, GPa": 270, "supercell": "108 sites, at least 11.85 Å from their images", "formation energy, eV per atom": {"r²SCAN": -0.73, "PBEsol": -0.67, "RPBE": -0.66, "optB86b-vdW": -0.66}, "r²SCAN mean Bader charges, e": {"Ta": 1.0, "C": -2.01}, "r²SCAN chemical potentials, in eV from the pure elements'": {"Ta-rich": {"Ta": 0.0, "C": -2.19}, "C-rich": {"Ta": -1.1, "C": 0.0}}}, "values": {"migration barrier, eV": {"r²SCAN": 3.5, "PBEsol": 3.61, "RPBE": 3.28, "optB86b-vdW": 3.53}, "solution energy, eV": {"r²SCAN": 4.04, "PBEsol": 3.42, "RPBE": 3.74, "optB86b-vdW": 3.58}, "highest saddle over the guest's own element, eV": {"r²SCAN": 7.54, "PBEsol": 7.03, "RPBE": 7.02, "optB86b-vdW": 7.11}, "directions": "That barrier is for travel along [0 0 1] or any equivalent.", "migration barrier in all three dimensions (an upper bound), eV": {"r²SCAN": 3.51, "PBEsol": 3.73, "RPBE": 3.33, "optB86b-vdW": 3.54, "HSE06": 3.49}, "with the guest never resting on a host atom's site": {"lowest such form over the lowest of all, eV": {"r²SCAN": 0.18, "PBEsol": 0.12, "RPBE": 0.07, "optB86b-vdW": 0.23}, "migration barrier from that form, eV": {"r²SCAN": 3.34, "PBEsol": 3.49, "RPBE": 3.26, "optB86b-vdW": 3.32}}, "agreement": "r²SCAN, PBEsol, RPBE and optB86b-vdW put the migration barrier from 3.28 to 3.61 eV, a spread of 9% of r²SCAN's value."}, "rates": {"about": "Each is log₁₀ of a rate in s⁻¹, as ν exp(−E/kT) with that functional's energy. ν is 16 THz, the frequency in a sine-shaped well of the limiting hop's r²SCAN height, length and mass. That leaves out the entropy and the number of equivalent hops, which can add two or more decades, and an error of 0.1 eV is 0.75 decades at 400 °C.", "one interstitial's passages over the highest saddle": {"100 °C": {"r²SCAN": -34.0, "PBEsol": -35.5, "RPBE": -31.1, "optB86b-vdW": -34.5}, "400 °C": {"r²SCAN": -13.0, "PBEsol": -13.8, "RPBE": -11.4, "optB86b-vdW": -13.2}, "800 °C": {"r²SCAN": -3.2, "PBEsol": -3.7, "RPBE": -2.2, "optB86b-vdW": -3.4}}}, "the lowest form, in r²SCAN": {"form": "The guest is on a site of C, 0.12 Å from its centre. An atom of C (2.5 Å from the guest) lies off the sites, 2.2 Å from an atom of Ta.", "guest's nearest atoms' distances, Å": {"Ta": [2.32, 2.32, 2.32, 2.38, 2.38, 2.38], "C": [2.53]}, "guest's Bader charge, e": -0.74, "guest's Bader volume, Å³": 13.6, "guest's moment, μB": 0.0, "relaxation volume, Å³": 14.0, "atoms around the guest (x y z from it, Å)": "Ta 0.00 1.97 1.23; Ta 1.71 -0.99 1.23; Ta -1.71 -0.98 1.23; Ta 0.00 -1.90 -1.42; Ta -1.65 0.95 -1.42; Ta 1.65 0.95 -1.42; C 0.00 0.00 -2.53; C 3.15 0.00 -0.11; C 1.58 -2.73 -0.11; C 1.57 2.73 -0.11; C -1.58 -2.73 -0.11; C -3.15 0.00 -0.11; C -1.57 2.73 -0.11"}, "the highest saddle, in r²SCAN": {"on a hop in which": "an atom of C moves 2.33 Å", "guest's nearest atoms' distances, Å": {"C": [1.9], "Ta": [2.35, 2.38, 2.39, 2.4, 2.41, 2.42]}, "guest's Bader charge, e": -0.31, "guest's Bader volume, Å³": 12.8, "guest's moment, μB": 0.0, "relaxation volume, Å³": 18.9, "atoms around the guest (x y z from it, Å)": "C 0.39 1.74 -0.66; Ta 1.60 -1.10 1.33; Ta -0.34 1.90 1.40; Ta -1.80 0.91 -1.28; Ta -0.11 -2.01 -1.31; Ta 1.77 0.59 -1.52; Ta -1.77 -1.03 1.30; C 3.09 -0.17 0.00; C 1.46 -2.84 -0.01; C -1.68 -2.79 0.00; C -3.28 -0.09 0.01; C -1.86 2.70 0.03"}, "path": {"about": "Energies here are r²SCAN's with the quicker settings, over form A, which is the lowest with the final ones. These hops can be repeated without end, and each round advances the guest by 4.94 Å along [0 0 1] on average.", "forms": {"A": {"energy, eV": 0.0, "form": "The guest is on a site of C, 0.12 Å from its centre. An atom of C (2.5 Å from the guest) lies off the sites, 2.2 Å from an atom of Ta."}, "B": {"energy, eV": 0.24, "form": "The guest lies off the sites, 2.12 Å from the nearest. Empty or shared site: C (2.4 Å from the guest). An atom of C (4.7 Å from the guest) lies off the sites, 2.13 Å from an atom of Ta."}, "C": {"energy, eV": 0.11, "form": "The guest lies off the sites, 2.17 Å from the nearest."}, "D": {"energy, eV": 0.06, "form": "The guest is on a site of C, 0.02 Å from its centre. An atom of C (4.0 Å from the guest) lies off the sites, 2.14 Å from an atom of Ta."}, "E": {"energy, eV": 2.91, "form": "The guest is on a site of C, 0.23 Å from its centre. Empty or shared site: C (3.0 Å from the guest). An atom of C lies off the sites, 1.89 Å from the guest. An atom of C (3.9 Å from the guest) lies off the sites, 2.13 Å from an atom of Ta."}, "F": {"energy, eV": 1.48, "form": "The guest is on a site of C, 0.12 Å from its centre. Empty or shared site: C (3.0 Å from the guest). An atom of C (2.5 Å from the guest) lies off the sites, 2.19 Å from an atom of Ta. An atom of C (3.8 Å from the guest) lies off the sites, 2.11 Å from an atom of Ta."}, "G": {"energy, eV": 0.17, "form": "The guest is on a site of C, 0.06 Å from its centre. Empty or shared site: C (3.1 Å from the guest). An atom of C (3.9 Å from the guest) lies off the sites, 2.11 Å from an atom of Ta. An atom of C (3.9 Å from the guest) lies off the sites, 2.11 Å from an atom of Ta."}}, "hops": [{"from": "A", "to": "B", "in which": "the guest moves 2.26 Å", "top, eV": 1.6}, {"from": "B", "to": "C", "in which": "an atom of C moves 2.24 Å", "top, eV": 3.44}, {"from": "C", "to": "B", "in which": "an atom of C moves 2.24 Å", "top, eV": 3.44}, {"from": "B", "to": "A", "in which": "the guest moves 2.26 Å", "top, eV": 1.6}, {"from": "A", "to": "D", "in which": "an atom of C moves 3.14 Å", "top, eV": 3.45}, {"from": "D", "to": "E", "in which": "an atom of C moves 2.33 Å", "top, eV": 3.55}, {"from": "E", "to": "F", "in which": "an atom of C moves 1.84 Å", "top, eV": null, "note": "Its top wasn't converged in DFT, but was judged to lie below the highest."}, {"from": "F", "to": "G", "in which": "an atom of C moves 3.12 Å", "top, eV": 3.47}, {"from": "G", "to": "F", "in which": "an atom of C moves 3.12 Å", "top, eV": 3.47}, {"from": "F", "to": "E", "in which": "an atom of C moves 1.84 Å", "top, eV": null, "note": "Its top wasn't converged in DFT, but was judged to lie below the highest."}, {"from": "E", "to": "D", "in which": "an atom of C moves 2.33 Å", "top, eV": 3.55}, {"from": "D", "to": "A", "in which": "an atom of C moves 3.14 Å", "top, eV": 3.45}]}, "run_times": ["r²SCAN relaxation of the perfect supercell, in our DFT code (108 atoms): 64 s on 16 vCPUs (AMD EPYC).", "r²SCAN single points at the full cutoff, on the fine mesh with a search for lower electronic states, and on the coarse mesh, in our DFT code, 8 runs (108 to 109 atoms): 477 to 1,919 s each on 16 vCPUs (AMD EPYC, Intel Xeon).", "single points in PBEsol, RPBE, optB86b-vdW, in our DFT code, 2 runs (108 to 109 atoms): 114 to 807 s each on 8 vCPUs (AMD EPYC).", "relaxations of a reference crystal or molecule in each functional, in our DFT code, 8 runs (1 to 8 atoms): 4 to 23 s each on 8 vCPUs (AMD EPYC).", "a search for forms and paths with the learned potential PET-OMat-S 1.0, which only proposes structures, 2 runs (109 atoms): 1,087 to 1,122 s each on 8 vCPUs (AMD EPYC, Intel Xeon).", "a stretch of the search for the lowest path, which is many r²SCAN relaxations and elastic bands, in our DFT code, 5 runs (109 atoms): 98 to 2,935 s each on 16 vCPUs (AMD EPYC, Intel Xeon).", "a search for forms and paths with the learned potential PET-MAD-S 1.6, which only proposes structures (109 atoms): 3,294 s on 8 vCPUs (AMD EPYC).", "single points in HSE06, in our DFT code (109 atoms): 39 s on one H100."]}